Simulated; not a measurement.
{"formula": "CuAu2F12", "space_group": "C2/c", "property": "effective masses", "method": {"name": "r²SCAN without spin–orbit coupling or phonons, as the bare bands' conductivity masses, averaged over each edge's carriers at 300 K", "program": "The DFT code and BoltzTraP2 26.3.1"}, "notes": ["A carrier's mass is the harmonic mean over directions.", "The distance to the next band is the least at one k-point, among the states within 0.1 eV of the edge.", "A density-of-states mass is that of one band with both spins which would hold as many carriers.", "Spin–orbit coupling on its heavy atoms can change the masses markedly.", "The moments are held in their order, which a real crystal may have lost at 300 K. Another order, even of nearly the same energy, can halve or double a heavy mass.", "Values are capped at 50 mₑ. A heavier mass is only rough, and the interpolation's noise can make it far too light.", "Coordinates of k are in the reciprocal axes of the conventional cell.", "The remaining notes are on the crystal's structure and ground state.", "r²SCAN can choose the wrong magnetic order, or give one to a crystal that really has none."], "caution": "Some of these results are doubtful; see the notes after them.", "values": {"electron_mass_mₑ": 4.9, "electron_masses_by_direction_mₑ": {"at 16° from a": 2.4, "along b": 6.3, "at 16° from the normal to the ab plane": 28}, "electron_density_of_states_mass_mₑ": 3.9, "effective_density_of_conduction_states_at_300_K_per_cm3": 1.9e+20, "conduction_bottom_at": "zone-boundary point k = (1, 0, 0)", "distance_to_the_next_conduction_band_of_its_spin_eV": 0.0, "distance_to_the_conduction_bottom_of_the_other_spin_eV": 0.76, "hole_mass_mₑ": 29, "hole_masses_by_direction_mₑ": {"at 20° from the normal to the ab plane": 15, "along b": 37, "at 20° from a": "over 50"}, "hole_density_of_states_mass_mₑ": 16, "effective_density_of_valence_states_at_300_K_per_cm3": 1.6e+21, "valence_top_at": "near k = (0.3, 0, 0.3)", "distance_to_the_next_valence_band_of_its_spin_eV": 0.0, "distance_to_the_valence_top_of_the_other_spin_eV": 0.65}, "structure": {"cell": {"a": 10.292, "b": 8.379, "c": 9.807, "beta": 114.7}, "sites": [["Cu", "4e", 0, 0.177, 0.25], ["Au", "8f", 0.2496, -0.0015, 0.6262], ["F", "8f", 0.1289, 0.1576, 0.4859], ["F", "8f", 0.122, -0.0074, 0.7304], ["F", "8f", 0.1333, 0.3432, 0.7385], ["F", "8f", 0.1287, 0.3356, 0.2359], ["F", "8f", 0.1337, 0.1594, 0.9964], ["F", "8f", 0.1291, 0.4947, 0.4734]], "relaxed_in": "r²SCAN", "starting_structure": "a guess, made by putting other elements into another crystal's structure, and relaxing or resizing it with learned potentials"}, "ground_state": {"method": "r²SCAN", "program": "dft", "energy_above_hull_meV_per_atom": 0, "magnetic_order": "ferromagnetic", "kind_of_order_is_decided_in_this_method": false}, "notes_on_the_results": {"notes": ["Holes, whose edge lies at a point near k = (0.3, 0, 0.3): 15.2 mₑ at 20° from the normal to the ab plane, 36.6 along b and 110 at 20° from a, with a harmonic mean of 29.4. Their density-of-states mass, that of one band with both spins which would hold as many carriers as all their valleys do, is 15.7 mₑ. At the edge's own wavevector, the next band of its spin lies 0.03 eV lower. Among the states within 0.1 eV of the edge, that vertical distance falls to zero. The other spin's edge lies about 0.65 eV lower.", "The gap of these bands, 0.72 eV, is well under HSE06's, 3.18, but HSE06 can overstate the gaps of such compounds, so either may be the nearer.", "The remaining notes are on the crystal's structure and ground state.", "The magnetic order is undecided, since the lowest states are too close to rank with confidence.", "The gap depends on the order: in r²SCAN and on the same k-points, another state, with opposed spins and no net moment, has a gap that is 0.09 eV wider.", "Without a U, the gap in r²SCAN of a compound with moments on an open d shell can be several times too narrow."], "on_the_method": {"known_error": "We have no test on magnets or on bands as narrow as its electrons' and holes', whose masses depend strongly on the functional, and whose real carriers often hop as small polarons."}}, "run_times": {"this_property": ["r²SCAN single point with band energies, 8 runs (30 atoms, 128 k-points, spin-polarised): from 28 s (bands at 1 k-point) to 1.9 min (bands at 293 k-points) on 16 vCPUs (AMD EPYC), summing to 10 min.", "BoltzTraP2, band interpolation and Boltzmann transport (30 atoms, 4 bands, 503 irreducible k-points): 5 s on 4 vCPUs (AMD EPYC).", "Together these used 2.7 vCPU-hours."]}}